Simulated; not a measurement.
{"formula": "Sr2AgO2F", "space_group": "R-3m", "property": "effective masses", "method": {"name": "r²SCAN without spin–orbit coupling or phonons, as the bare bands' conductivity masses, averaged over each edge's carriers at 300 K", "program": "The DFT code and BoltzTraP2 26.3.1", "known_error": "We have no test on bands as narrow as its holes', whose masses depend strongly on the functional, and whose real carriers often hop as small polarons, while in our tests the electrons' masses of 12 semiconductors were 8% off HSE06's."}, "notes": ["A carrier's mass is the harmonic mean over directions.", "The distance to the next band is the least at one k-point, among the states within 0.1 eV of the edge.", "Values are capped at 50 mₑ. A heavier mass is only rough, and the interpolation's noise can make it far too light.", "Coordinates of k are in the reciprocal axes of the conventional cell.", "The remaining notes are on the crystal's structure and ground state.", "r²SCAN puts Cu's and Ag's filled d levels too high, so such a compound's gap is typically 0.8 to 1.5 eV too narrow, and can close."], "caution": "Some of these results are doubtful; see the notes after them.", "values": {"electron_mass_mₑ": 0.8, "electron_masses_by_direction_mₑ": {"in the ab plane": 1.1, "along c": 0.54}, "electron_density_of_states_mass_mₑ": 0.82, "effective_density_of_conduction_states_at_300_K_per_cm3": 1.9e+19, "conduction_bottom_at": "Γ", "distance_to_the_next_conduction_band_eV": 2.24, "hole_mass_mₑ": 7.4, "hole_masses_by_direction_mₑ": {"in the ab plane": 5.1, "along c": "over 50"}, "hole_density_of_states_mass_mₑ": 30, "effective_density_of_valence_states_at_300_K_per_cm3": 4.1e+21, "valence_top_at": "zone-boundary point k = (0.5, 0, 0.5)", "distance_to_the_next_valence_band_eV": 0.0}, "structure": {"cell": {"a": 3.905, "c": 26.203}, "sites": [["Ag", "3a", 0, 0, 0], ["Sr", "6c", 0, 0, 0.2283], ["O", "6c", 0, 0, 0.0778], ["F", "3b", 0, 0, 0.5]], "relaxed_in": "r²SCAN", "starting_structure": "a guess, made by putting other elements into a structure that a learned potential had relaxed, and scaling its cell"}, "ground_state": {"method": "r²SCAN", "program": "dft", "energy_above_hull_meV_per_atom": 84, "magnetic_order": "none"}, "notes_on_the_results": {"notes": ["Holes, whose edge lies at the zone-boundary point k = (0.5, 0, 0.5): 5.08 mₑ in the ab plane and 85 along c, with a harmonic mean of 7.39. Their density-of-states mass, with all bands and valleys, is 29.8 mₑ. At the edge's own wavevector, the next band lies 0.02 eV lower. Among the states within 0.1 eV of the edge, that vertical distance falls to zero.", "HSE06 puts the valence top near k = (0.3, 0.3, 0), so the holes' masses may differ from these."]}, "run_times": {"this_property": ["r²SCAN single point with band energies, 6 runs (6 atoms, 100 k-points): from 5 s (bands at 1 k-point) to 21 s (bands at 257 k-points) on 4 vCPUs (AMD EPYC), summing to 84 s.", "BoltzTraP2, band interpolation and Boltzmann transport (6 atoms, 4 bands, 545 irreducible k-points): 10 s on 4 vCPUs (AMD EPYC).", "Together these used 6.3 vCPU-minutes."]}}